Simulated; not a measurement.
{"film": "amorphous In–Ga oxide (In:Ga = 1:2)", "defect": "one H in an oxygen vacancy", "series": "Single H atoms in oxygen vacancies in amorphous In–Ga oxide (In:Ga = 1:2), from site to site", "method": "Plane-wave PAW DFT in our DFT code, at the one k-point (¼, ¼, ¼) and at the film's own fixed lattice. r²SCAN found the structures, with the middle of a smooth cutoff at 330 eV in the searches and then at 540 eV. HSE06, DD-PBE0 and HISS are single points at those structures, at 510 eV. DD-PBE0 has 1/ε∞ = 0.284 of exact exchange, by the film's calculated ε∞, and HISS is a double range-separated hybrid. An even number of electrons was relaxed without spin, and then tested for a lower magnetic state in r²SCAN, but in the hybrids only at saddles with a narrow gap. \"HSE06, relaxed\" is no single point, but has each structure converged again in HSE06. At each charge DFT relaxed starting structures about the site, and for a full shell that stayed there a learned potential proposed more. The lowest form at the site was taken, which needn't be the lowest in the cell. Where hops were searched, it then settled, step by step, into any lower minimum that it reaches with its electrons kept, either over less than 0.2 eV or, if that minimum is no hop away, by a way no higher than its lowest hop. Values are for the settled form unless they say otherwise. Only forms with the H on metal were searched, and a hydroxyl beside trapped electrons may lie lower. Further electrons count as the defect's if a metal within 4.2 Å of the H has a good share of them, so their trap may be a new bond beside it. Some starts at −1 moved metals or an O by 1 to 3 Å to make room for one, and how fast such a form arises is unknown. The learned potential followed up only the first round of those starts, and only where that gave a new or lower form. A hop moves an O or H by over 1.5 Å to another site, or changes what an H is bonded to. It keeps any trapped electrons at every minimum and saddle on its way, and in r²SCAN has a barrier back of at least 0.15 eV. Its barrier is r²SCAN's highest saddle over the start, with no zero-point energy or correction for images. Where it has several, those within 0.1 eV of that one were tested too, and some lower ones, as where its prefactor is large. Its rate adds the waiting time over any of them that lengthens the wait by a quarter or more in some method. An untested one may still be the slowest. A rate is along that one way, and counts no time in any minimum but the start. A hop's end may fall further. A single hop may be undone, so these aren't the activation energies of diffusion. Climbing-image nudged elastic bands (NEBs) ran towards the likeliest neighbouring minima. A saddle was sought at each hump, and any that converged was relaxed down both sides, until saddles, or NEBs with no hump, joined the two ends, or a few rounds had run. The lowest hops found are given, with each sort of end in turn. Rates are from harmonic transition-state theory with quantum modes and no thermal expansion, times Skodje and Truhlar's tunnelling factor for a parabolic barrier. A prefactor is one saddle's rate divided by exp(−barrier/kT), so it includes the zero-point energy, which the barrier leaves out. Every method's rate has r²SCAN's prefactor, in which any other mode within 15 cm⁻¹ of zero counts as 15. The modes are the whole cell's, at the lower cutoff. Structures and charges are r²SCAN's. In, Ga and Zn count as bonded to O within 2.65, 2.35 and 2.5 Å, and to H within 2.45, 2.2 and 2.25. A bond to O is broken or made if it passes that by 0.15 Å on both sides. Coordinates are in Å from the O, the vacant site, the H or the middle of two H.", "film's_making": "The film is modelled by 8 cubic, periodic and stoichiometric cells of 180 atoms, with no surface and no hydrogen of their own. A learned potential cooled each from a melt, at 10 K/ps from 1,900 to 700 K, at no pressure. r²SCAN relaxed the cells to zero pressure, though a cube keeps a shear stress of about 1 GPa, and aged them: it put a vacancy (neutral, and +2) or a proton at each O, or a hydride beside each metal atom, relaxed, undid that and relaxed again, and kept any form that was over 0.04 eV lower with no O–O or metal–metal bond. A wider search can still find lower ones. A sputtered or ALD film isn't made so, and its structure may differ.", "known_errors": "At 34 sites r²SCAN's search was repeated with twice the effort and another seed. Of their 50 lowest barriers, 37 stayed within 0.05 eV. The rest moved by a median of 24%, and three several-fold, mostly as the defect began in another form. At the full cutoff and with opposite finite differences, 12 hops' r²SCAN prefactors moved by 0.08 of a decade (root mean square; 20%), but the harmonic approximation itself wasn't tested. Converged again in cells eight times as large, in r²SCAN at the lower cutoff, 61 barriers moved by 0.10 eV (root mean square; 12% of their mean), and most where the defect rearranges the film widely. Nine more had saddles whose filled level lay over r²SCAN's conduction edge or within 0.3 eV of it, and at least four of those ionised. Even with their electrons kept at the defect, the nine fell by 25% on average (17% in HSE06 at those structures), and two by over 75%. At the same structures, 31 r²SCAN barriers differed in VASP by 0.05 eV (root mean square; 6%). Against the RPA at the same structures, 36 barriers of defects with H were on average 12% lower in r²SCAN, and 7 to 8% in HSE06 and DD-PBE0, while HISS's scattered by 12%. For 24 of bare vacancies, the root mean square difference was 5% in HSE06 and DD-PBE0, 10% in r²SCAN and 14% in HISS.", "lab_check": "We found no measured barrier or rate that is known to be this defect's, so these values are unchecked. Models of films' anneals and transistors' drift that were built on like calculations have missed their tests against measurements.", "cell": {"atoms": "In24 Ga48 O108", "side_Å": 13.11, "film's_density_g/cm³": 5.82}, "site": "cell 7, site 131 (InGa2), an O that was chosen at random, apart from its cell's others", "charges": [{"charge": "+1", "start": {"vacant_O_site_in_the_perfect_film": {"its_metals_(and_how_many_O_each_has)": "Ga at 1.81 Å (4 O), Ga at 1.86 Å (4 O), In at 2.06 Å (6 O)", "Bader_charge_e": -1.32, "electron's_potential_energy_over_the_mean_at_O_eV": -0.14}, "hydrogen_is": "H on metal", "hydrogen": [{"nearest_O_Å": 2.615, "its_metals": "Ga at 1.60 Å (3 O), In at 1.94 Å (5 O)", "Bader_charge_e": -0.45}]}, "search": "36 relaxations at neighbouring places, 28 NEBs and 40 saddles", "hops": [{"hop": "from H on metal to a hydroxyl", "saddles_on_the_way": 1, "H_moves_Å": [2.04], "film's_change": {"furthest_move": "In by 0.88 Å", "move_over_0.5_Å": "1 In", "bonds_broken": "2 In–O"}, "saddle": {"its_unstable_mode_moves_most": "H", "hydrogen": [{"nearest_O_Å": 1.415, "next_O_Å": 2.56, "between_those_O_Å": 2.97, "nearest_O's_metals": "Ga at 1.85 Å (4 O), Ga at 1.88 Å (4 O)", "its_metals": "Ga at 1.86 Å (3 O), In at 2.06 Å (4 O)", "Bader_charge_e": -0.06}], "atoms_within_3.5_Å_of_the_moving_H_xyz": "H 0.00 0.00 0.00; O 0.97 -0.30 0.99; Ga -0.32 -0.38 -1.79; In -1.05 1.72 0.44; O 1.09 -1.61 -1.67; Ga 2.57 0.14 0.19; Ga 0.76 0.01 2.83; O 2.41 1.39 -1.20; O -2.85 0.59 0.98; O -0.72 1.18 2.75; O 0.52 2.98 0.64; O 0.05 0.83 -3.16; O -2.56 -2.13 -0.13; O -1.59 -1.50 -2.59; In 1.57 -3.04 -0.20; Ga -1.68 -2.75 1.31", "imaginary_wavenumber_cm⁻¹": 1221}, "end": {"hydrogen_is": "a hydroxyl", "hydrogen": [{"nearest_O_Å": 0.973, "next_O_Å": 2.76, "between_those_O_Å": 3.03, "nearest_O's_metals": "Ga at 1.90 Å (4 O), Ga at 1.94 Å (4 O)", "Bader_charge_e": 0.55}], "trapped_electrons": {"of_the_highest_filled_level": "Ga with 3 O has 16% (and gains 0.61 e), In with 4 O has 15% (and gains 0.62 e)", "closest_of_those_metals": "Ga–In at 2.75 Å, against 3.62 in the perfect film"}}, "end_over_the_start_eV": {"r²SCAN": 0.1, "HSE06": -0.04, "DD-PBE0": -0.04, "HISS": 0.03, "HSE06, relaxed": -0.05}, "barrier_eV": {"r²SCAN": 1.01, "HSE06": 1.03, "DD-PBE0": 1.07, "HISS": 1.2, "HSE06, relaxed": 1.04}, "barrier's_range_across_methods": {"eV": 0.19, "percent_of_their_mean": 18}, "repeats": [{"method": "Exact exchange with RPA correlation in our DFT code, on r²SCAN's orbitals, with a screening cutoff of 200 eV and at the same k-point and structures. The program warns of so coarse a mesh, but in one InGaZnO₄ cell a 2×2×2 one moved a level and two barriers by under 0.01 eV (about 1% of a barrier).", "barrier_eV": 1.18}], "zero-point_change_eV": -0.08, "rates": {"100 °C": {"prefactor_THz": 170.0, "log10_of_the_rate_per_second": {"r²SCAN": 0.6, "HSE06": 0.2, "DD-PBE0": -0.2, "HISS": -2.0, "HSE06, relaxed": 0.2}, "range_in_decades": 2.6, "H's_rate_over_D's": 3.8}, "250 °C": {"prefactor_THz": 56.0, "log10_of_the_rate_per_second": {"r²SCAN": 4.0, "HSE06": 3.8, "DD-PBE0": 3.4, "HISS": 2.2, "HSE06, relaxed": 3.8}, "range_in_decades": 1.8, "H's_rate_over_D's": 2.2}, "400 °C": {"prefactor_THz": 37.0, "log10_of_the_rate_per_second": {"r²SCAN": 6.0, "HSE06": 5.8, "DD-PBE0": 5.6, "HISS": 4.6, "HSE06, relaxed": 5.8}, "range_in_decades": 1.4, "H's_rate_over_D's": 1.9}}}, {"hop": "from H on metal to a hydroxyl", "saddles_on_the_way": 1, "H_moves_Å": [2.14], "film's_change": {"furthest_move": "In by 0.46 Å", "bonds_made": "1 In–O"}, "saddle": {"its_unstable_mode_moves_most": "H", "hydrogen": [{"nearest_O_Å": 1.465, "its_metals": "Ga at 1.89 Å (3 O), In at 2.19 Å (5 O)", "Bader_charge_e": -0.06}], "atoms_within_3.5_Å_of_the_moving_H_xyz": "H 0.00 0.00 0.00; O -0.71 0.67 -1.09; Ga 1.20 -1.42 -0.32; In 0.70 0.44 2.03; O 1.71 -0.27 -1.69; Ga 0.92 1.39 -1.80; O -1.14 1.84 1.59; In -1.32 -1.20 -2.18; O -0.02 -2.60 -1.12; O -2.51 -1.28 -0.39; Ga -1.96 -1.70 1.30; O -1.24 -0.50 2.58; O 1.36 2.61 -0.51; In -2.07 2.17 -0.41", "imaginary_wavenumber_cm⁻¹": 1249}, "end": {"hydrogen_is": "a hydroxyl", "hydrogen": [{"nearest_O_Å": 0.972, "next_O_Å": 2.25, "between_those_O_Å": 2.86, "nearest_O's_metals": "Ga at 2.01 Å (5 O), In at 2.22 Å (6 O), In at 2.44 Å (6 O)", "Bader_charge_e": 0.55}], "trapped_electrons": {"of_the_highest_filled_level": "Ga with 3 O has 21% (and gains 0.68 e), In with 5 O has 15% (and gains 0.51 e)", "closest_of_those_metals": "Ga–In at 2.73 Å, against 3.62 in the perfect film"}}, "end_over_the_start_eV": {"r²SCAN": -0.06, "HSE06": -0.14, "DD-PBE0": -0.11, "HISS": 0.02, "HSE06, relaxed": -0.15}, "barrier_eV": {"r²SCAN": 1.12, "HSE06": 1.19, "DD-PBE0": 1.25, "HISS": 1.48, "HSE06, relaxed": 1.18}, "barrier's_range_across_methods": {"eV": 0.36, "percent_of_their_mean": 29}, "zero-point_change_eV": -0.09, "rates": {"100 °C": {"prefactor_THz": 170.0, "log10_of_the_rate_per_second": {"r²SCAN": -0.9, "HSE06": -1.9, "DD-PBE0": -2.7, "HISS": -5.8, "HSE06, relaxed": -1.7}, "range_in_decades": 4.9, "H's_rate_over_D's": 3.9}, "250 °C": {"prefactor_THz": 48.0, "log10_of_the_rate_per_second": {"r²SCAN": 2.9, "HSE06": 2.2, "DD-PBE0": 1.6, "HISS": -0.6, "HSE06, relaxed": 2.3}, "range_in_decades": 3.5, "H's_rate_over_D's": 2.2}, "400 °C": {"prefactor_THz": 30.0, "log10_of_the_rate_per_second": {"r²SCAN": 5.1, "HSE06": 4.6, "DD-PBE0": 4.1, "HISS": 2.4, "HSE06, relaxed": 4.6}, "range_in_decades": 2.7, "H's_rate_over_D's": 1.8}}}, {"hop": "from H on metal to a hydroxyl", "saddles_on_the_way": 1, "H_moves_Å": [2.84], "film's_change": {"furthest_move": "Ga by 0.44 Å"}, "saddle": {"its_unstable_mode_moves_most": "H", "hydrogen": [{"nearest_O_Å": 1.397, "next_O_Å": 2.6, "between_those_O_Å": 2.97, "nearest_O's_metals": "Ga at 1.89 Å (4 O), Ga at 2.01 Å (3 O), In at 2.33 Å (6 O)", "its_metals": "Ga at 1.67 Å (3 O), In at 2.24 Å (5 O)", "Bader_charge_e": 0.01}], "atoms_within_3.5_Å_of_the_moving_H_xyz": "H 0.00 0.00 0.00; O 0.24 -0.19 -1.36; Ga -0.21 -1.66 -0.06; In -0.62 0.37 2.12; Ga -0.64 1.44 -1.68; O -0.07 2.58 -0.36; O 2.63 0.32 0.52; O -2.32 0.79 -1.29; O 1.26 -2.74 0.06; O 0.73 1.89 2.32; O 1.06 -1.19 2.72; O -1.42 -2.66 -0.97; In 1.90 2.49 0.68; Ga 2.70 -0.92 1.93", "imaginary_wavenumber_cm⁻¹": 1357}, "end": {"hydrogen_is": "a hydroxyl", "hydrogen": [{"nearest_O_Å": 0.982, "next_O_Å": 1.95, "between_those_O_Å": 2.87, "nearest_O's_metals": "Ga at 1.96 Å (4 O), Ga at 2.06 Å (3 O), In at 2.42 Å (6 O)", "Bader_charge_e": 0.61}], "trapped_electrons": {"of_the_highest_filled_level": "Ga with 3 O has 24% (and gains 0.74 e), In with 5 O has 15% (and gains 0.44 e)", "closest_of_those_metals": "Ga–In at 2.70 Å, against 3.62 in the perfect film"}}, "end_over_the_start_eV": {"r²SCAN": -0.22, "HSE06": -0.28, "DD-PBE0": -0.24, "HISS": -0.08, "HSE06, relaxed": -0.29}, "barrier_eV": {"r²SCAN": 1.83, "HSE06": 1.88, "DD-PBE0": 1.93, "HISS": 2.14, "HSE06, relaxed": 1.87}, "barrier's_range_across_methods": {"eV": 0.31, "percent_of_their_mean": 16}, "zero-point_change_eV": -0.09, "rates": {"100 °C": {"prefactor_THz": 2000.0, "log10_of_the_rate_per_second": {"r²SCAN": -9.4, "HSE06": -10.0, "DD-PBE0": -10.7, "HISS": -13.6, "HSE06, relaxed": -10.0}, "range_in_decades": 4.2, "H's_rate_over_D's": 4.6}, "250 °C": {"prefactor_THz": 500.0, "log10_of_the_rate_per_second": {"r²SCAN": -2.9, "HSE06": -3.4, "DD-PBE0": -3.9, "HISS": -5.9, "HSE06, relaxed": -3.3}, "range_in_decades": 3.0, "H's_rate_over_D's": 2.2}, "400 °C": {"prefactor_THz": 320.0, "log10_of_the_rate_per_second": {"r²SCAN": 0.8, "HSE06": 0.5, "DD-PBE0": 0.1, "HISS": -1.5, "HSE06, relaxed": 0.5}, "range_in_decades": 2.3, "H's_rate_over_D's": 1.8}}}]}], "note_on_the_runs": "A run of rough relaxations has up to four, with the time of all and the steps of the longest.", "run_times": ["rough r²SCAN relaxations of a search, in our DFT code, 9 runs (180 atoms): 570 to 1,275 s each on 4 vCPUs (AMD EPYC, Intel Xeon).", "rough r²SCAN bands, with their saddles and descents, in our DFT code, 24 runs (180 atoms): 669 to 14,464 s each on 4 vCPUs (AMD EPYC, Intel Xeon).", "rough r²SCAN bands, with their saddles and descents, in our DFT code, 4 runs (180 atoms): 35 to 87 s each on one H100.", "r²SCAN saddle search and single point, in our DFT code, 3 runs (180 atoms): 217 to 803 s each on 8 vCPUs (AMD EPYC, Intel Xeon).", "single points in HSE06, DD-PBE0, HISS, with the search for lower states, in our DFT code, 6 runs (180 atoms): 41 to 65 s each on one H100.", "HSE06 saddle search and single point, in our DFT code, 3 runs (180 atoms): 33 to 42 s each on one H100.", "r²SCAN relaxation and single point, in our DFT code, 3 runs (180 atoms): 289 to 599 s each on 8 vCPUs (AMD EPYC, Intel Xeon).", "HSE06 relaxation and single point, in our DFT code, 3 runs (180 atoms): 26 to 37 s each on one H100.", "the whole cell's rough r²SCAN force constants, by finite differences, in our DFT code, 4 runs (180 atoms): 234 to 269 s each on one H100.", "single point with r²SCAN, then the RPA, in our DFT code, 2 runs (180 atoms): 104 to 110 s each on one H100."]}